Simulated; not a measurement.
{"material": "Pm-3m ScPd₃(110) on Fd-3m MgAl₂O₄(110)", "family": "metals on semiconductors and insulators", "design": {"substrate": "MgAl2O4", "film": "ScPd3", "fit": 1}, "method": "One abrupt interface between two stoichiometric slabs in vacuum, at 0 K, with the film strained to the substrate. Indices are on the axes of each space group's standard setting. Each crystal was relaxed beforehand in r²SCAN+rVV10 in VASP. The learned potential PET-MAD ranked its faces and endings, and with D3 chose the arrangement, and but for magnetic metals and some other magnets set the film's thinning and inner displacements and each slab's far face, which DFT holds as they are. r²SCAN+rVV10 in our DFT code (PAW, 480 eV, dipole correction) relaxed up to 6 Å on each side of the interface, and the same atoms of each slab alone, for up to three pairs of endings. The values are those of the pair with the highest work of separation less the cost of its two cuts, which is the potential's less what the bare slabs gain in DFT. That pair's bare film is then compared, by its shape, with a table, made once beforehand, of the substrates that this library's calculations relaxed for the same cut of its face. Here the most like of them lies clearly above the lowest in a cell that tiles this one, of those with no more paired anions. So the film is also started from that lowest slab, strained to fit, and relaxed and run in the same way as the search's. It ends 0.22 J/m² lower, so the work of separation, the film's bare levels and the dipole are that film's. Band edges are those of the unstrained bulk crystals in HSE06, plus any spin–orbit shift, lined up by the atoms' potentials in each slab's middle, and followed to the interface along any field there.", "check_against_measurements": {"summary": "The barriers were compared with published measurements on 249 pairs, whatever face was measured and with a pair's two barriers related by its measured gap, and were 0.45 eV off for electrons and 0.53 for holes (root mean square), with the largest misses on wide gaps. Their differences between two substrates under one metal beat predicting none, though for electrons only narrowly without the gaps of over 5 eV, but those between two metals on one substrate didn't: they were 0.44 eV off against 0.38, though 70% of those measured at 0.2 eV or more had the right sign. The works were compared with those of 62 pairs, mostly from liquid drops on ceramics or glass and then raised by 28% (the median by which the solid metals' calculated surface energies exceed their liquids' measured surface tensions), and were 0.76 J/m² too high on average, most of all on nitrides, SiC and diamond, and their differences were worse than predicting none (1.04 against 0.54 J/m²). The dipole is unchecked. Where two metals' barriers were calculated to differ by 0.65 eV or more, the measured difference was typically a third of that, so a ranking of metals is the calculation's, and may not hold in real contacts. The 25 electron barriers that were calculated at 0.6 eV or less, with 1.5 eV or more for holes, were 0.5 eV too low on average. About a fifth of the library was added after this comparison: most of its magnets, ordered alloys and semimetals, every crystal of over 24 atoms, and those with Pr, Nd or a noble gas. Eleven electron barriers with those metals, seven of them Cr's, were then 0.77 eV off, or 0.43 without Cr on BN, which was 2.2 eV too low. Three more were stopped unfinished.", "properties": {"electron barrier": {"bar": "missed, with an error in a change of substrate of 0.63 eV, against a bar of 0.40 and 1.31 for predicting no change", "least_change_taken_as_resolved": "0.65 eV"}, "hole barrier": {"bar": "missed, with an error in a change of substrate of 0.80 eV, against a bar of 0.40 and 1.71 for predicting no change", "least_change_taken_as_resolved": "0.8 eV"}}, "failed": {"a barrier's change between two metals on one substrate": "an error of 0.44 eV, against a bar of 0.40 and 0.38 for predicting no change", "work of separation": "an error in a change of 1.04 J/m², against a bar of 0.45 and 0.54 for predicting no change"}}, "known_limit": "Against measurements of liquid metals on crystals with a gap, this method's works of separation did worse than predicting no change. They are those of ideal, clean faces, and can be many times the measured ones, above all on diamond, SiC and nitrides. Our DFT code often warns that a k-mesh, which is shifted off Γ, lacks the crystal's symmetry. For 107 bulk crystals with that warning, the HSE06 gaps were within 0.1 eV of VASP's. Its effect on the slabs is untested.", "warnings": ["Nothing tests how far the two crystals would react in time, or whether this interface could be grown. Other faces, endings or oxygen contents can give very different values."], "caution": "Some of these results are doubtful; see the notes after them.", "substrate": {"formula": "MgAl2O4", "space_group": "Fd-3m", "lattice_lengths_A": [8.062, 8.062, 8.062], "face": "(110)", "cells_in_the_ending": 1, "outer_planes_before_relaxing": "AlO, O at 0.3 Å, Mg₂Al₂O₄ at 1.6 Å, Al₂O₂ at 2.9 Å (the cut goes through a plane of Al₂O₂, and leaves it partly filled, with AlO)", "on_the_relaxed_bare_face": "each element's outermost atom lies at a depth of 0.0 Å for O, 0.3 Å for Al and 1.2 Å for Mg", "hse06_gap_eV": 7.27, "r2scan_rvv10_gap_without_spin_orbit_coupling_eV": 6.22, "spin_orbit_coupling_included": false, "bare_ionisation_energy_eV": 8.0, "bare_electron_affinity_eV": 0.73}, "film": {"formula": "ScPd3", "space_group": "Pm-3m", "lattice_lengths_A": [3.966, 3.966, 3.966], "face": "(110)", "cells_in_the_ending": 1, "outer_planes_before_relaxing": "Pd, ScPd at 1.4 Å, Pd₂ at 2.8 Å (the cut goes through a plane of Pd₂, and leaves it partly filled, with Pd)", "on_the_relaxed_bare_face": "each element's outermost atom lies at a depth of 0.0 Å for Pd and 1.4 Å for Sc", "note": "The lattice lengths are the unstrained crystal's, and the bare levels the strained film's.", "bare_work_function_eV": 4.3}, "fit": "2 cells of ScPd₃(110) on 1 of MgAl₂O₄(110), with [1-10] along [1-10], in 46.0 Å² and 138 atoms; the film is strained by +1.6% and +1.6% in the plane and −1.0% along its normal", "values": {"electron_barrier_eV": 3.06, "hole_barrier_eV": 4.21, "work_of_separation_J_per_m2": 1.86, "shortest_distance_across_A": 1.99, "interface_dipole_eV": 0.51}, "standard_errors": {"electron_barrier_eV": 0.08, "hole_barrier_eV": 0.08, "work_of_separation_J_per_m2": 0.01, "shortest_distance_across_A": 0.02, "interface_dipole_eV": 0.33}, "definitions": {"electron_barrier_eV": "The substrate's conduction edge less the Fermi level.", "hole_barrier_eV": "The Fermi level less the substrate's valence edge.", "work_of_separation_J_per_m2": "The energy to part the interface into two relaxed slabs, with the film still strained.", "shortest_distance_across_A": "The shortest distance between an atom of the substrate and one of the film.", "interface_dipole_eV": "How far joining raises the film's levels against the substrate's, from where a common vacuum level puts them.", "standard_errors": "Rough allowances for tied endings or joined cells, a field in a slab, charge in r²SCAN's bands or a semimetal's gap on the k-mesh. They aren't statistical, and leave out the method's own error."}, "search": ["the learned potential PET-MAD, with D3's dispersion, relaxed 30 placings of 3 pairs of endings, and has a work of separation of 2.15 J/m² for this one, against its own bare slabs", "MgAl₂O₄ ends, before relaxing and in one cell of its face, in AlO, O at 0.3 Å, Mg₂Al₂O₄ at 1.6 Å, Al₂O₂ at 2.9 Å (the cut goes through a plane of Al₂O₂, and leaves it partly filled, with AlO)", "ScPd₃ ends, before relaxing and in one cell of its face, in Pd, ScPd at 1.4 Å, Pd₂ at 2.8 Å (the cut goes through a plane of Pd₂, and leaves it partly filled, with Pd)"], "other_endings": ["with ScPd₃ ending in ScPd, Pd₂ at 1.4 Å, ScPd at 2.8 Å, the search's own cells rank 0.06 J/m² behind in the same DFT, and that pair was taken no further", "with ScPd₃ ending in Pd₂, ScPd at 1.4 Å, Pd₂ at 2.8 Å, the search's own cells rank 0.66 J/m² behind in the same DFT, and that pair was taken no further", "another pair of endings ties with the first, in this ranking or in the potential's alone, so its values could have come first"], "bonding": "shortest distance across 1.99 Å (Sc–O, the film's atom first); contacts within 1.17 times their covalent radii and 0.7 Å of both atoms' shortest: Sc–O 4.4 per nm² at 1.99–2.15 Å, Pd–O 2.2 per nm² at 2.30 Å, Pd–Mg 4.4 per nm² at 2.64–3.15 Å, Pd–Al 10.9 per nm² at 2.82–3.02 Å", "structure": {"cell_A": [[5.7, 0.0, 0.0], [0.0, 8.062, 0.0], [0.0, 0.0, 48.0]], "symbols": "O Al O Mg Mg Al Al O O O O O O Al Al O O Mg Mg Al Al O O O O O O Al Al O O Mg Mg Al Al O O O O O O Al Al O O Mg Mg Al Al O O O O O O Al Al O O Mg Mg Al Al O O O O O O Al Al O O Mg Mg Al Al O O O O O O Al Al O O Mg Mg Al Al O O O O O Al O Pd Sc Pd Pd Pd Sc Pd Pd Pd Sc Pd Pd Pd Sc Pd Pd Pd Sc Pd Pd Pd Sc Pd Pd Pd Sc Pd Pd Pd Sc Pd Pd Pd Sc Pd Pd Pd Sc Pd Pd", "substrate_atoms": 98, "positions_from_the_learned_potential_A": [[3.7, 4.55, 7.06], [3.01, 3.0, 7.4], [2.93, 1.2, 7.27], [2.95, 5.98, 8.26], [5.48, 4.13, 8.32], [1.57, 0.89, 8.54], [4.17, 0.88, 8.69], [4.21, 2.74, 8.73], [4.38, 7.2, 8.58], [1.48, 2.97, 8.33], [1.4, 7.17, 8.47], [2.78, 1.15, 9.89], [0.07, 0.91, 9.6], [0.06, 6.99, 9.76], [2.87, 3.04, 10.03], [2.86, 4.9, 10.01], [0.0, 5.12, 9.98], [0.01, 1.99, 11.27], [2.85, 7.97, 11.37], [4.29, 5.06, 11.31], [1.42, 5.05, 11.29], [1.26, 6.92, 11.3], [1.56, 3.14, 11.33], [4.46, 6.94, 11.32], [4.14, 3.13, 11.38], [5.7, 5.15, 12.58], [2.85, 4.93, 12.58], [2.85, 3.02, 12.73], [5.7, 7.05, 12.73], [0.0, 0.9, 12.89], [2.85, 1.12, 12.89], [2.85, 6.05, 14.16], [5.7, 4.03, 14.16], [1.43, 1.01, 14.16], [4.28, 1.01, 14.16], [4.12, 2.91, 14.16], [4.43, 7.16, 14.16], [1.58, 2.91, 14.16], [1.27, 7.16, 14.16], [2.85, 1.12, 15.43], [5.7, 0.9, 15.43], [0.0, 7.05, 15.58], [2.85, 3.02, 15.58], [2.85, 4.93, 15.74], [5.7, 5.15, 15.74], [5.7, 2.02, 17.01], [2.85, 0.0, 17.01], [4.28, 5.04, 17.01], [1.43, 5.04, 17.01], [1.27, 6.95, 17.01], [1.58, 3.13, 17.01], [4.43, 6.95, 17.01], [4.12, 3.13, 17.01], [0.0, 5.15, 18.28], [2.85, 4.93, 18.28], [2.85, 3.02, 18.43], [0.0, 7.05, 18.43], [5.7, 0.9, 18.59], [2.85, 1.12, 18.59], [2.85, 6.05, 19.86], [0.0, 4.03, 19.86], [1.43, 1.01, 19.86], [4.28, 1.01, 19.86], [4.12, 2.91, 19.86], [4.43, 7.16, 19.86], [1.58, 2.91, 19.86], [1.27, 7.16, 19.86], [2.85, 1.12, 21.13], [0.0, 0.9, 21.13], [0.0, 7.05, 21.28], [2.85, 3.02, 21.28], [2.85, 4.93, 21.44], [0.0, 5.15, 21.44], [5.7, 2.02, 22.71], [2.85, 8.01, 22.67], [4.28, 5.05, 22.7], [1.42, 5.05, 22.71], [1.26, 6.94, 22.71], [1.58, 3.14, 22.69], [4.44, 6.94, 22.7], [4.13, 3.14, 22.69], [5.7, 5.13, 24.02], [2.85, 4.93, 23.99], [2.85, 3.05, 24.07], [5.68, 7.02, 24.17], [5.69, 0.93, 24.34], [2.86, 1.15, 24.19], [2.86, 6.03, 25.63], [0.03, 4.13, 25.68], [1.48, 0.96, 25.42], [4.22, 0.94, 25.46], [4.14, 2.89, 25.52], [4.36, 7.2, 25.46], [1.55, 2.85, 25.5], [1.33, 7.2, 25.45], [2.83, 1.07, 26.77], [2.91, 2.95, 26.9], [2.62, 4.71, 27.03], [0.33, 2.66, 40.94], [1.74, 0.64, 39.7], [4.59, 0.64, 39.64], [3.17, 2.66, 38.42], [0.34, 2.66, 38.31], [4.62, 0.64, 36.97], [1.79, 0.64, 36.98], [0.34, 2.66, 35.6], [3.19, 2.66, 35.6], [1.77, 0.64, 34.21], [4.62, 0.64, 34.21], [3.21, 2.66, 32.8], [0.36, 2.66, 32.86], [4.61, 0.68, 31.54], [1.8, 0.65, 31.43], [0.33, 2.68, 30.13], [3.1, 2.73, 29.87], [1.88, 0.51, 28.62], [4.53, 0.59, 28.99], [0.17, 2.27, 27.53], [0.33, 6.69, 40.94], [1.74, 4.67, 39.7], [4.59, 4.67, 39.64], [3.17, 6.69, 38.42], [0.34, 6.69, 38.31], [4.62, 4.67, 36.97], [1.79, 4.67, 36.98], [0.34, 6.69, 35.6], [3.19, 6.69, 35.6], [1.77, 4.67, 34.21], [4.62, 4.67, 34.21], [3.19, 6.68, 32.85], [0.35, 6.69, 32.86], [4.62, 4.63, 31.42], [1.78, 4.67, 31.49], [0.31, 6.69, 30.14], [3.19, 6.61, 30.1], [1.63, 4.87, 28.74], [4.67, 4.66, 28.6], [0.2, 6.94, 27.41]], "relaxed_positions_A": [[3.7, 4.55, 7.06], [3.01, 3.0, 7.4], [2.93, 1.2, 7.27], [2.95, 5.98, 8.26], [5.48, 4.13, 8.32], [1.57, 0.89, 8.54], [4.17, 0.88, 8.69], [4.21, 2.74, 8.73], [4.38, 7.2, 8.58], [1.48, 2.97, 8.33], [1.4, 7.17, 8.47], [2.78, 1.15, 9.89], [0.07, 0.91, 9.6], [0.06, 6.99, 9.76], [2.87, 3.04, 10.03], [2.86, 4.9, 10.01], [0.0, 5.12, 9.98], [0.01, 1.99, 11.27], [2.85, 7.97, 11.37], [4.29, 5.06, 11.31], [1.42, 5.05, 11.29], [1.26, 6.92, 11.3], [1.56, 3.14, 11.33], [4.46, 6.94, 11.32], [4.14, 3.13, 11.38], [5.7, 5.15, 12.58], [2.85, 4.93, 12.58], [2.85, 3.02, 12.73], [5.7, 7.05, 12.73], [0.0, 0.9, 12.89], [2.85, 1.12, 12.89], [2.85, 6.05, 14.16], [5.7, 4.03, 14.16], [1.43, 1.01, 14.16], [4.28, 1.01, 14.16], [4.12, 2.91, 14.16], [4.43, 7.16, 14.16], [1.58, 2.91, 14.16], [1.27, 7.16, 14.16], [2.85, 1.12, 15.43], [5.7, 0.9, 15.43], [0.0, 7.05, 15.58], [2.85, 3.02, 15.58], [2.85, 4.93, 15.74], [5.7, 5.15, 15.74], [5.7, 2.02, 17.01], [2.85, 0.0, 17.01], [4.28, 5.04, 17.01], [1.43, 5.04, 17.01], [1.27, 6.95, 17.01], [1.58, 3.13, 17.01], [4.43, 6.95, 17.01], [4.12, 3.13, 17.01], [0.0, 5.15, 18.28], [2.85, 4.93, 18.28], [2.85, 3.02, 18.43], [0.0, 7.05, 18.43], [5.7, 0.9, 18.59], [2.85, 1.12, 18.59], [2.85, 6.05, 19.86], [0.0, 4.03, 19.86], [1.43, 1.01, 19.86], [4.28, 1.01, 19.86], [4.12, 2.91, 19.86], [4.43, 7.16, 19.86], [1.58, 2.91, 19.86], [1.27, 7.16, 19.86], [2.85, 1.12, 21.13], [0.0, 0.9, 21.13], [0.0, 7.05, 21.28], [2.85, 3.02, 21.28], [2.85, 4.93, 21.44], [0.0, 5.15, 21.44], [5.7, 2.02, 22.71], [2.85, 8.01, 22.68], [4.28, 5.04, 22.72], [1.42, 5.05, 22.72], [1.26, 6.94, 22.7], [1.58, 3.14, 22.7], [4.44, 6.94, 22.7], [4.13, 3.14, 22.7], [5.7, 5.13, 24.02], [2.85, 4.93, 24.0], [2.85, 3.05, 24.09], [5.69, 7.02, 24.18], [5.68, 0.93, 24.34], [2.86, 1.15, 24.2], [2.85, 6.04, 25.66], [0.04, 4.13, 25.69], [1.48, 0.96, 25.42], [4.2, 0.93, 25.47], [4.15, 2.88, 25.55], [4.37, 7.2, 25.47], [1.56, 2.85, 25.5], [1.34, 7.21, 25.43], [2.82, 1.05, 26.78], [2.88, 2.95, 26.91], [2.6, 4.71, 27.05], [0.32, 2.65, 40.96], [1.73, 0.63, 39.72], [4.59, 0.63, 39.66], [3.17, 2.65, 38.45], [0.33, 2.65, 38.33], [4.61, 0.63, 37.0], [1.78, 0.63, 37.0], [0.34, 2.65, 35.63], [3.19, 2.65, 35.63], [1.76, 0.63, 34.24], [4.61, 0.63, 34.24], [3.21, 2.65, 32.8], [0.36, 2.64, 32.87], [4.63, 0.66, 31.58], [1.8, 0.65, 31.43], [0.33, 2.67, 30.12], [3.11, 2.72, 29.87], [1.91, 0.51, 28.65], [4.53, 0.55, 29.0], [0.12, 2.24, 27.54], [0.32, 6.68, 40.96], [1.73, 4.66, 39.72], [4.59, 4.66, 39.66], [3.17, 6.68, 38.45], [0.33, 6.68, 38.33], [4.61, 4.66, 37.0], [1.78, 4.66, 37.0], [0.34, 6.68, 35.63], [3.19, 6.68, 35.63], [1.76, 4.66, 34.24], [4.61, 4.66, 34.24], [3.18, 6.67, 32.86], [0.34, 6.68, 32.86], [4.63, 4.63, 31.48], [1.76, 4.65, 31.5], [0.33, 6.69, 30.12], [3.19, 6.6, 30.13], [1.65, 4.84, 28.79], [4.68, 4.66, 28.61], [0.19, 6.92, 27.4]], "largest_force_eV_per_A": 0.066}, "notes_on_the_results": {"warnings": ["MgAl₂O₄'s bare levels, and so the dipole, are those of its partly filled plane, and may be far from a real surface's. So may the line-up, where the crystals hardly bond.", "Alone, the slab of ScPd₃ has rearranged, moving an atom of Pd by 2.9 Å. Its bare levels are that slab's, and the work is measured against it.", "The joined cell is the search's own, and wasn't started again from the lower bare film, so it may not be the lowest. A lower one would have a higher work, and could have another line-up and dipole.", "The comparison with measurements had each search's own bare slabs and joined cell, so it doesn't test a work that is found this way."]}, "run_times": ["structure search with the learned potential PET-MAD and D3 (138 atoms): 537 s on 16 vCPUs (AMD EPYC).", "r²SCAN+rVV10 potentials and edges of a bulk crystal in our DFT code (14 atoms): 4 s on 16 vCPUs (AMD EPYC).", "HSE06 band edges of a bulk crystal in our DFT code (14 atoms): 11 s on 16 vCPUs (Intel Xeon).", "r²SCAN+rVV10 relaxation of a slab in our DFT code, 7 runs (40 to 138 atoms): 71 to 806 s each on 16 vCPUs (Intel Xeon).", "r²SCAN+rVV10 single point of a slab in our DFT code, 7 runs (40 to 138 atoms): 32 to 1,323 s each on 16 vCPUs (Intel Xeon).", "r²SCAN+rVV10 relaxation of the film that starts from the table's slab in our DFT code (40 atoms): 107 s on 16 vCPUs (Intel Xeon).", "r²SCAN+rVV10 single point of the film that starts from the table's slab in our DFT code (40 atoms): 65 s on 16 vCPUs (Intel Xeon).", "HSE06 band edges of MgAl₂O₄, at listed points and over the zone, in our DFT code (14 atoms): 17 s on 16 vCPUs (AMD EPYC)."]}